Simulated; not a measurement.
{"formula": "BaGe2O2N2", "space_group": "Pbcn", "property": "orbital make-up of the electronic states", "method": {"name": "r²SCAN, with Löwdin's projections of the states", "program": "our DFT code", "known_error": "In our tests on 61 crystals, our DFT code and VASP agreed within 0.05 eV on a centre and 1 point on a share nine times in ten, but another choice of orbitals often changes a share by 10 to 60% of itself, and typically moves a centre by 0.1 eV, or by 0.3 for an early metal's d and 0.7 for a metal's p."}, "notes": ["Our DFT code projects the states on free atoms' orbitals, made orthogonal by Löwdin's method, and our own script averages over energy, so counts and shares are approximate.", "A shell's centre is the mean energy of the middle 80% of its filled states, over all its element's atoms, and its marks are the means around their 10% and 90% points. Its count includes its share of the bonds, so a formally empty shell has one too.", "What a shell has below the lowest energy that is counted, as in the 2s bands of N, O and F, is left out, so its count can be short.", "Energies are from the valence-band top, and states are counted down to −12 eV, or −17 for Ba 5p and Ge 4s. A shell may have gaps between its marks, so its centre is a mean and needn't be a level. Weight in a distant band can pull a mark far out, and the centre too.", "The shares of the highest filled and the lowest empty state are means over any states that are degenerate with them. Those within 0.3 eV can differ, since a flatter band nearby can outweigh that state.", "The rest of the states lies in shells that aren't named, such as most elements' outer s, or in no orbital, as between the atoms. Most metals' empty p shells aren't projected on, so their neighbours' counts and shares take in part of that weight.", "The empty d shell of Ba is projected on for the shares, and not for the counts.", "The d shell of Ba is wide enough to take in part of the neighbours' states, so its weight in the filled states can be too high.", "These states are calculated without spin–orbit coupling, which would split Ba 5p.", "The remaining notes are on the crystal's structure and ground state.", "The gap in r²SCAN is typically 20 to 30% too narrow, by our tests."], "values": {"filled_shells": {"Ba 5p": {"electrons_per_atom": 5.9, "centre_eV": -10.95, "lower_mark_eV": -11.4, "upper_mark_eV": -10.4}, "Ge 4s": {"electrons_per_atom": 0.7, "centre_eV": -8.02, "lower_mark_eV": -15.1, "upper_mark_eV": -4.5}, "Ge 4p": {"electrons_per_atom": 1.1, "centre_eV": -3.74, "lower_mark_eV": -6.5, "upper_mark_eV": -1.8}, "O 2p": {"electrons_per_atom": 5.2, "centre_eV": -1.61, "lower_mark_eV": -4.1, "upper_mark_eV": -0.5}, "N 2p": {"electrons_per_atom": 4.4, "centre_eV": -2.72, "lower_mark_eV": -7.1, "upper_mark_eV": -0.3}}, "shares_within_0.3_eV_of_the_valence_band_top_percent": {"N 2p": 62, "O 2p": 32, "Ba 5d": 2, "Ge 4p": 1, "the rest": 3}, "shares_within_0.3_eV_of_the_conduction_band_bottom_percent": {"Ba 5d": 94, "Ge 4p": 1, "O 2p": 1, "Ge 4s": 1, "the rest": 3}, "shares_of_the_highest_filled_state_percent": {"N 2p": 83, "O 2p": 12, "Ge 4p": 1, "the rest": 4}, "shares_of_the_lowest_empty_state_percent": {"Ba 5d": 97, "Ge 4p": 2, "the rest": 1}}, "structure": {"cell": {"a": 14.937, "b": 5.467, "c": 5.028}, "sites": [["Ba", "4c", 0, 0.2385, 0.25], ["Ge", "8d", 0.1966, 0.3307, 0.691], ["O", "8d", 0.0873, 0.2419, 0.7561], ["N", "8d", 0.2115, 0.3572, 0.3266]], "relaxed_in": "r²SCAN", "starting_structure": "a guess, made by putting other elements into another crystal's structure, and relaxing or resizing it with learned potentials"}, "ground_state": {"method": "r²SCAN", "program": "our DFT code", "energy_above_hull_meV_per_atom": 1, "magnetic_order": "none"}, "notes_on_the_results": {"notes": ["The highest energy at which Ba 5p holds most of the states is −10.38 eV, and the next band begins 2.00 eV above that."]}, "run_times": {"this_property": ["Our DFT code, r²SCAN single point with density of states, 2 runs (28 atoms, 75 k-points, 440-point k-mesh for the density of states): 50 to 56 s each on 16 vCPUs (AMD EPYC).", "Of these, the runs added for the analysis of the shells (methods run: r²SCAN) used 15 vCPU-minutes.", "Of these, the runs added for the analysis of the band edges (methods run: r²SCAN) used 13 vCPU-minutes.", "A calculation may also rest on runs that weren't added for it."]}}